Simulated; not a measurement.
{"formula": "YAgP2Se6", "space_group": "P-31c", "property": "phonon spectrum", "method": {"name": "harmonic phonons by finite displacements in r²SCAN+rVV10", "program": "The DFT code for the forces and phonopy 4.13 for the interpolation, with our own scripts for the force constants and sums", "known_error": "In our tests of r²SCAN on insulators without moments, the highest optical frequency at Γ, without any longitudinal shift, was typically 1.3% from the measured one (91 crystals) and the entropy at 298 K 1.2% (62), with nine in ten within about 6 and 4%, but one soft polar mode was 30% too low."}, "notes": ["The force constants are from frozen waves at 4 distinct wavevectors, on a superlattice that is at least 13 Å across.", "The LO–TO splitting is from Born charges and ε∞ found by perturbation theory with r²SCAN.", "The sums over the modes are given whether or not the crystal survives to each temperature, and leave out anharmonicity and thermal expansion.", "An instability between the calculated wavevectors could be missed, as could a weak one to a uniform strain.", "The Debye temperature is that of a Debye spectrum with the same mean frequency, and can lie far from the usual one, which rests on the sound waves.", "The dispersion's lines are in the reciprocal axes of the conventional cell, and run from Γ up to the wave that doubles the primitive cell. A point with * is interpolated, which is least sure for the lowest branches, and can make a real mode imaginary. At ζ = 0 the longitudinal modes have their shift for that direction.", "The remaining notes are on the crystal's structure and ground state.", "r²SCAN+rVV10 puts Cu's and Ag's filled d levels too high, so such a compound's gap is typically 0.6 to 1.1 eV too narrow, and can close."], "values": {"has_imaginary_modes": false, "highest_frequency_cm-1": 470, "optical_frequencies_at_gamma_cm-1": [16, 17, 22, 22, 32, 32, 35, 35, 44, 68, 68, 71, 71, 74, 79, 98, 98, 100, 100, 104, 104, 114, 114, 116, 116, 137, 139, 140, 140, 140, 140, 145, 151, 156, 156, 160, 160, 185, 185, 188, 188, 218, 220, 221, 224, 310, 311, 434, 434, 436, 436, 444, 444, 445, 445, 468, 470], "frequencies_at_zone_boundary_cm-1": {"A": [16, 16, 16, 16, 16, 16, 31, 31, 33, 33, 33, 33, 69, 69, 69, 69, 78, 78, 98, 98, 102, 102, 102, 102, 116, 116, 116, 116, 138, 138, 140, 140, 140, 140, 149, 149, 158, 158, 158, 158, 187, 187, 187, 187, 219, 219, 224, 224, 311, 311, 435, 435, 435, 435, 445, 445, 445, 445, 469, 469], "M": [22, 26, 26, 27, 32, 32, 40, 41, 47, 50, 60, 61, 63, 67, 78, 79, 84, 86, 94, 97, 97, 98, 102, 103, 109, 111, 113, 114, 126, 126, 137, 138, 144, 144, 150, 152, 161, 163, 169, 170, 189, 192, 192, 194, 201, 203, 219, 219, 307, 307, 444, 446, 447, 451, 454, 454, 459, 460, 468, 470], "L": [25, 25, 27, 27, 32, 32, 43, 43, 45, 45, 60, 60, 65, 65, 78, 78, 85, 85, 96, 96, 98, 98, 103, 103, 110, 110, 114, 114, 126, 126, 138, 138, 144, 144, 150, 150, 161, 161, 169, 169, 190, 190, 193, 193, 202, 202, 219, 219, 307, 307, 445, 445, 449, 449, 456, 456, 460, 460, 468, 468]}, "dispersion_cm-1": {"(ζ, 0, 0)": {"ζ = 0": [0, 0, 0, 16, 17, 22, 22, 32, 35, 35, 36, 44, 68, 68, 71, 71, 74, 79, 98, 98, 100, 102, 104, 104, 114, 116, 116, 118, 137, 139, 140, 140, 140, 141, 145, 151, 156, 157, 160, 160, 185, 188, 188, 201, 218, 220, 221, 224, 310, 311, 434, 436, 436, 444, 445, 445, 445, 453, 467, 470], "ζ = 1/4*": [14, 19, 22, 26, 31, 31, 33, 39, 42, 46, 52, 55, 65, 70, 73, 75, 79, 83, 88, 90, 99, 103, 104, 107, 112, 114, 114, 118, 127, 128, 138, 138, 142, 144, 149, 152, 158, 160, 165, 166, 188, 190, 191, 197, 213, 214, 218, 219, 308, 308, 439, 441, 446, 446, 449, 449, 453, 456, 468, 469], "ζ = 1/2": [22, 26, 26, 27, 32, 32, 40, 41, 47, 50, 60, 61, 63, 67, 78, 79, 84, 86, 94, 97, 97, 98, 102, 103, 109, 111, 113, 114, 126, 126, 137, 138, 144, 144, 150, 152, 161, 163, 169, 170, 189, 192, 192, 194, 201, 203, 219, 219, 307, 307, 444, 446, 447, 451, 454, 454, 459, 460, 468, 470]}, "(ζ, ζ, 0)": {"ζ = 0": [0, 0, 0, 16, 17, 22, 22, 32, 35, 35, 36, 44, 68, 68, 71, 71, 74, 79, 98, 98, 100, 102, 104, 104, 114, 116, 116, 118, 137, 139, 140, 140, 140, 141, 145, 151, 156, 157, 160, 160, 185, 188, 188, 201, 218, 220, 221, 224, 310, 311, 434, 436, 436, 444, 445, 445, 445, 453, 467, 470], "ζ = 1/3*": [29, 29, 29, 29, 30, 30, 43, 52, 52, 53, 61, 61, 64, 68, 68, 70, 88, 88, 94, 94, 101, 101, 102, 103, 109, 109, 115, 115, 115, 115, 136, 140, 145, 145, 154, 154, 164, 166, 171, 171, 191, 191, 194, 195, 196, 196, 219, 219, 307, 307, 449, 449, 452, 452, 455, 455, 455, 458, 469, 469], "ζ = 1/2": [22, 26, 26, 27, 32, 32, 40, 41, 47, 50, 60, 61, 63, 67, 78, 79, 84, 86, 94, 97, 97, 98, 102, 103, 109, 111, 113, 114, 126, 126, 137, 138, 144, 144, 150, 152, 161, 163, 169, 170, 189, 192, 192, 194, 201, 203, 219, 219, 307, 307, 444, 446, 447, 451, 454, 454, 459, 460, 468, 470]}, "(0, 0, ζ)": {"ζ = 0": [0, 0, 0, 16, 17, 22, 22, 32, 32, 35, 35, 44, 68, 68, 71, 71, 77, 79, 98, 98, 100, 100, 104, 104, 114, 114, 116, 116, 137, 140, 140, 140, 140, 140, 145, 151, 156, 156, 160, 160, 185, 185, 188, 188, 218, 220, 224, 224, 311, 312, 434, 434, 436, 436, 445, 445, 445, 445, 467, 470], "ζ = 1/4*": [9, 9, 13, 17, 19, 21, 21, 32, 32, 35, 35, 41, 68, 68, 71, 71, 77, 79, 98, 98, 101, 101, 103, 103, 115, 115, 116, 116, 137, 139, 140, 140, 140, 140, 146, 151, 157, 157, 159, 159, 186, 186, 188, 188, 219, 220, 224, 224, 311, 312, 435, 435, 436, 436, 445, 445, 445, 445, 468, 470], "ζ = 1/2": [16, 16, 16, 16, 16, 16, 31, 31, 33, 33, 33, 33, 69, 69, 69, 69, 78, 78, 98, 98, 102, 102, 102, 102, 116, 116, 116, 116, 138, 138, 140, 140, 140, 140, 149, 149, 158, 158, 158, 158, 187, 187, 187, 187, 219, 219, 224, 224, 311, 311, 435, 435, 435, 435, 445, 445, 445, 445, 469, 469]}}, "density_of_states": {"bin_width_cm-1": 25, "percent_of_modes": [3, 13, 9, 10, 13, 9, 9, 7, 6, 0, 0, 0, 3, 0, 0, 0, 0, 7, 10]}, "mean_frequency_cm-1": 175, "mean_frequency_by_element_cm-1": {"Ag": 37, "Y": 141, "P": 375, "Se": 136}, "debye_temperature_of_the_mean_frequency_K": 335, "widest_gap_cm-1": 122, "branch_groups": [{"branches": 40, "range_cm-1": [0, 172], "kinetic_energy_percent": {"Se": 72, "Ag": 15}}, {"branches": 8, "range_cm-1": [185, 224], "kinetic_energy_percent": {"Se": 62, "Y": 36}}, {"branches": 2, "range_cm-1": [307, 312], "kinetic_energy_percent": {"P": 59, "Se": 39}}, {"branches": 8, "range_cm-1": [434, 460], "kinetic_energy_percent": {"P": 83, "Se": 16}}, {"branches": 2, "range_cm-1": [467, 470], "kinetic_energy_percent": {"P": 94}}], "zero_point_energy_meV_per_atom": 32.5, "vibrational_free_energy_meV_per_atom": {"50 K": 31, "100 K": 24, "200 K": 0, "298 K": -35, "600 K": -185, "1000 K": -443}, "vibrational_entropy_J_per_K_mol_atoms": {"50 K": 7.7, "100 K": 16.8, "200 K": 29.9, "298 K": 38.7, "600 K": 55.3, "1000 K": 67.9}, "isochoric_heat_capacity_J_per_K_mol_atoms": {"50 K": 10.0, "100 K": 16.2, "200 K": 21.1, "298 K": 22.9, "600 K": 24.4, "1000 K": 24.7}, "isochoric_specific_heat_at_298_K_J_per_g_K": 0.312, "mean_on_site_force_constant_N_per_m": {"Ag": 13, "Y": 128, "P": 290, "Se": 121}, "rms_displacement_along_one_axis_at_298_K_Å": {"Ag": 0.292, "Y": 0.123, "P": 0.113, "Se": 0.138}, "rms_displacement_along_one_axis_at_0_K_Å": {"Ag": 0.073, "Y": 0.044, "P": 0.048, "Se": 0.048}, "rms_displacement_by_axis_at_298_K_Å": {"Ag": {"c": 0.331, "perpendicular to c": 0.271}, "Y": {"c": 0.142, "perpendicular to c": 0.112}, "P": {"c": 0.121, "perpendicular to c": 0.108}, "Se": {"c": 0.147, "perpendicular to c": 0.133}}}, "structure": {"cell": {"a": 6.601, "c": 13.504}, "sites": [["Ag", "2c", "1/3", "2/3", 0.25], ["Y", "2a", 0, 0, 0.25], ["P", "4f", "1/3", "2/3", 0.6663], ["Se", "12i", 0.0195, 0.3477, 0.6173]], "relaxed_in": "r²SCAN+rVV10", "starting_structure": "a guess, made by putting other elements into another crystal's structure, and relaxing or resizing it with learned potentials"}, "ground_state": {"method": "r²SCAN+rVV10", "program": "dft", "energy_above_hull_meV_per_atom": 0, "magnetic_order": "none"}, "notes_on_the_results": {"notes": ["The optical frequencies at Γ are without the shift of the longitudinal modes, which takes none above the highest.", "The zone's boundary is listed only where a wave doubles the cell. The softest mode there has 63% of its kinetic energy on Ag and 36% on Se. Ag moves furthest."]}, "run_times": {"this_property": ["r²SCAN+rVV10 single point, 49 runs: from 12 s (20 atoms, 96 k-points) to 90 s (40 atoms, 48 k-points) on 16 vCPUs (AMD EPYC), summing to 45 min.", "r²SCAN DFPT permittivity and Born charges with their ground state (20 atoms, 32 k-points, further k-points of its own for the field's response): 30 s on 16 vCPUs (AMD EPYC).", "phonopy, phonon spectrum and thermal properties from given force constants (20 atoms): 4 s on 4 vCPUs (AMD EPYC).", "phonopy, phonon density of states from given force constants (20 atoms): 2 s on 4 vCPUs (AMD EPYC).", "phonopy, phonon dispersion from given force constants (20 atoms): 1 s on 4 vCPUs (AMD EPYC).", "Together these used 12 vCPU-hours."]}}